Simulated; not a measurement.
{"material": "Fd-3m Si(110) on F-43m CdTe(110)", "family": "junctions of semiconductors and insulators", "design": {"substrate": "CdTe", "film": "Si", "fit": 1}, "method": "One abrupt interface between two stoichiometric slabs in vacuum, at 0 K, with the film strained to the substrate. Indices are on the axes of each space group's standard setting. Each crystal was relaxed beforehand in r²SCAN+rVV10 in VASP. The learned potential PET-MAD ranked its faces and endings, and with D3 chose the arrangement, and but for magnetic metals and some other magnets set the film's thinning and inner displacements and each slab's far face, which DFT holds as they are. r²SCAN+rVV10 in our DFT code (PAW, 480 eV, dipole correction) relaxed up to 6 Å on each side of the interface, and the same atoms of each slab alone, for up to three pairs of endings. The values are those of the pair with the highest work of separation less the cost of its two cuts, which is the potential's less what the bare slabs gain in DFT. Band edges are those of the unstrained bulk crystals in HSE06, plus any spin–orbit shift from r²SCAN in VASP, lined up by the atoms' potentials in each slab's middle, and followed to the interface along any field there.", "check_against_measurements": {"summary": "The valence offsets were compared with published measurements on 103 pairs, whatever face was measured, and the conduction offsets on 40, many of them derived from measured gaps. They were 0.91 and 0.93 eV off (root mean square). Half of the valence offsets were within 0.38 eV, but 19 missed by over 1 eV, and the worst by 3.9 eV. Sorted afterwards, those with a face that is said to be made neutral by a partly filled plane, or with a warning of a field, did no better than predicting no change, and those with a gap of over 6 eV were about 1.2 eV off. The work and the dipole are unchecked. About a fifth of the library was added after this comparison: most of its magnets, ordered alloys and semimetals, every crystal of over 24 atoms, and those with Pr, Nd or a noble gas.", "properties": {"valence offset": {"bar": "missed, with a mean error in a change of 0.92 eV, against a bar of 0.35 and 1.76 for predicting no change", "least_change_taken_as_resolved": "0.95 eV"}, "conduction offset": {"bar": "missed, with a mean error in a change of 0.70 eV, against a bar of 0.35 and 1.42 for predicting no change", "least_change_taken_as_resolved": "0.95 eV"}}}, "known_limit": "Our DFT code often warns that a k-mesh, which is shifted off Γ, lacks the crystal's symmetry. For 107 bulk crystals with that warning, the HSE06 gaps were within 0.1 eV of VASP's. Its effect on the slabs is untested.", "warnings": ["Nothing tests how far the two crystals would react in time, or whether this interface could be grown. Other faces, endings or oxygen contents can give very different values."], "caution": "Some of these results are doubtful; see the notes after them.", "substrate": {"formula": "CdTe", "space_group": "F-43m", "lattice_lengths_A": [6.527, 6.527, 6.527], "face": "(110)", "cells_in_the_ending": 1, "outer_planes_before_relaxing": "CdTe, CdTe at 2.3 Å", "on_the_relaxed_bare_face": "each element's outermost atom lies at a depth of 0.0 Å for Te and 0.8 Å for Cd", "hse06_gap_eV": 1.29, "r2scan_rvv10_gap_without_spin_orbit_coupling_eV": 1.17, "spin_orbit_coupling_included": true, "bare_ionisation_energy_eV": 5.46, "bare_electron_affinity_eV": 4.17}, "film": {"formula": "Si", "space_group": "Fd-3m", "lattice_lengths_A": [5.431, 5.431, 5.431], "face": "(110)", "cells_in_the_ending": 1, "outer_planes_before_relaxing": "Si₂, Si₂ at 1.9 Å", "note": "The lattice lengths are the unstrained crystal's, and the bare levels the strained film's.", "hse06_gap_eV": 1.12, "r2scan_rvv10_gap_without_spin_orbit_coupling_eV": 0.72, "spin_orbit_coupling_included": false, "bare_ionisation_energy_eV": 5.44, "bare_electron_affinity_eV": 4.32}, "fit": "3 cells of Si(110) on 2 of CdTe(110), with [1-1-2] along [001], in 60.2 Å² and 118 atoms; the film is strained by −1.9% and −1.9% in the plane and +1.2% along its normal", "values": {"valence_offset_eV": 0.84, "conduction_offset_eV": 0.66, "work_of_separation_J_per_m2": 1.32, "shortest_distance_across_A": 2.48, "interface_dipole_eV": 0.81, "alignment": "staggered (type II), with the lower conduction edge in CdTe and the higher valence edge in Si"}, "standard_errors": {}, "definitions": {"valence_offset_eV": "The film's valence edge less the substrate's.", "conduction_offset_eV": "The film's conduction edge less the substrate's.", "work_of_separation_J_per_m2": "The energy to part the interface into two relaxed slabs, with the film still strained.", "shortest_distance_across_A": "The shortest distance between an atom of the substrate and one of the film.", "interface_dipole_eV": "How far joining raises the film's levels against the substrate's, from where a common vacuum level puts them."}, "search": ["the learned potential PET-MAD, with D3's dispersion, relaxed 32 placings, and has a work of separation of 1.30 J/m² for this one", "CdTe ends, before relaxing and in one cell of its face, in CdTe, CdTe at 2.3 Å", "Si ends, before relaxing and in one cell of its face, in Si₂, Si₂ at 1.9 Å", "the far face of Si, away from the interface, is capped with hydrogen, which the count of atoms includes"], "other_endings": [], "bonding": "shortest distance across 2.48 Å (Si–Cd, the film's atom first); contacts within 1.17 times their covalent radii and 0.7 Å of both atoms' shortest: Si–Cd 5.0 per nm² at 2.48–2.62 Å, Si–Te 5.0 per nm² at 2.58–2.73 Å", "structure": {"cell_A": [[0.0, 6.527, 0.0], [-9.23, 0.0, 0.0], [0.0, 0.0, 60.48]], "symbols": "Cd Te Cd Te Cd Te Cd Te Cd Te Cd Te Cd Te Cd Te Cd Te Cd Te Cd Te Cd Te Cd Te Cd Te Cd Te Cd Te Cd Te Cd Te Cd Te Cd Te Si Si Si Si Si Si Si Si Si Si Si Si Si Si Si Si Si Si Si Si Si Si Si Si H H Si Si Si Si Si Si Si Si Si Si Si Si Si Si Si Si Si Si Si Si Si Si Si Si H H Si Si Si Si Si Si Si Si Si Si Si Si Si Si Si Si Si Si Si Si Si Si Si Si H H", "substrate_atoms": 40, "positions_from_the_learned_potential_A": [[-2.31, 3.73, 8.25], [-4.62, 5.04, 7.45], [-4.62, 6.46, 9.87], [-2.31, 1.58, 9.99], [-2.31, 3.26, 12.26], [-4.62, 4.9, 12.26], [-4.62, 6.53, 14.56], [-2.31, 1.63, 14.56], [-2.31, 3.26, 16.87], [-4.62, 4.9, 16.87], [-4.62, 0.0, 19.18], [-2.31, 1.63, 19.18], [-2.31, 3.26, 21.49], [-4.62, 4.9, 21.49], [-4.62, 0.0, 23.79], [-2.31, 1.63, 23.79], [-2.19, 3.43, 25.92], [-4.55, 4.87, 26.09], [-5.17, 5.32, 28.8], [-1.93, 2.82, 28.88], [-6.93, 3.73, 8.25], [-0.0, 5.04, 7.45], [-0.0, 6.46, 9.87], [-6.93, 1.58, 9.99], [-6.92, 3.26, 12.26], [0.0, 4.9, 12.26], [-9.23, 6.53, 14.56], [-6.92, 1.63, 14.56], [-6.92, 3.26, 16.87], [-9.23, 4.9, 16.87], [0.0, 0.0, 19.18], [-6.92, 1.63, 19.18], [-6.92, 3.26, 21.49], [0.0, 4.9, 21.49], [0.0, 0.0, 23.79], [-6.92, 1.63, 23.79], [-6.87, 3.32, 26.03], [-9.14, 5.02, 26.18], [-0.02, 0.37, 28.39], [-6.62, 1.26, 28.06], [-3.93, 5.09, 51.84], [-6.24, 5.07, 51.84], [-3.92, 1.82, 49.91], [-3.17, 6.15, 49.91], [-3.93, 5.08, 47.97], [-6.24, 5.07, 47.97], [-3.93, 1.82, 46.03], [-3.17, 6.15, 46.03], [-3.93, 5.08, 44.09], [-6.25, 5.06, 44.09], [-3.93, 1.82, 42.15], [-3.17, 6.15, 42.15], [-3.93, 5.08, 40.2], [-6.25, 5.06, 40.2], [-3.93, 1.82, 38.26], [-3.17, 6.15, 38.26], [-3.93, 5.08, 36.31], [-6.25, 5.06, 36.31], [-3.94, 1.81, 34.39], [-3.17, 6.16, 34.38], [-3.98, 5.11, 32.45], [-6.31, 5.06, 32.39], [-3.72, 1.8, 30.59], [-3.29, 6.05, 30.44], [-3.41, 5.82, 53.03], [-6.77, 4.34, 53.03], [-7.0, 0.73, 51.84], [-0.09, 0.72, 51.84], [-7.0, 4.0, 49.91], [-6.25, 1.8, 49.91], [-7.0, 0.73, 47.97], [-0.09, 0.72, 47.97], [-7.0, 4.0, 46.03], [-6.25, 1.8, 46.03], [-7.0, 0.73, 44.09], [-0.09, 0.71, 44.09], [-7.0, 4.0, 42.15], [-6.25, 1.8, 42.15], [-7.0, 0.73, 40.2], [-0.09, 0.71, 40.2], [-7.0, 4.0, 38.26], [-6.25, 1.8, 38.26], [-7.0, 0.73, 36.31], [-0.09, 0.71, 36.31], [-7.0, 4.01, 34.37], [-6.27, 1.8, 34.34], [-6.97, 0.77, 32.32], [-0.09, 0.66, 32.4], [-6.99, 4.15, 30.32], [-6.09, 2.04, 30.44], [-6.48, 1.47, 53.03], [-0.61, 6.51, 53.03], [-0.85, 2.91, 51.84], [-3.17, 2.9, 51.84], [-0.85, 6.18, 49.91], [-0.09, 3.98, 49.91], [-0.85, 2.91, 47.97], [-3.17, 2.89, 47.97], [-0.85, 6.17, 46.03], [-0.09, 3.98, 46.03], [-0.85, 2.91, 44.09], [-3.17, 2.89, 44.09], [-0.85, 6.17, 42.15], [-0.09, 3.98, 42.15], [-0.85, 2.91, 40.2], [-3.17, 2.89, 40.2], [-0.85, 6.17, 38.26], [-0.09, 3.98, 38.26], [-0.85, 2.91, 36.31], [-3.17, 2.89, 36.31], [-0.84, 6.17, 34.37], [-0.07, 3.98, 34.4], [-0.82, 2.85, 32.51], [-3.13, 2.94, 32.52], [-0.97, 6.07, 30.53], [-0.14, 3.94, 30.57], [-0.33, 3.65, 53.03], [-3.69, 2.16, 53.03]], "relaxed_positions_A": [[-2.31, 3.73, 8.25], [-4.62, 5.04, 7.45], [-4.62, 6.46, 9.87], [-2.31, 1.58, 9.99], [-2.31, 3.26, 12.26], [-4.62, 4.9, 12.26], [-4.62, 6.53, 14.56], [-2.31, 1.63, 14.56], [-2.31, 3.26, 16.87], [-4.62, 4.9, 16.87], [-4.62, 0.0, 19.18], [-2.31, 1.63, 19.18], [-2.31, 3.26, 21.49], [-4.62, 4.9, 21.49], [-4.62, 0.0, 23.79], [-2.31, 1.63, 23.79], [-2.2, 3.44, 25.94], [-4.56, 4.88, 26.07], [-5.16, 5.3, 28.84], [-1.95, 2.82, 28.85], [-6.93, 3.73, 8.25], [-0.0, 5.04, 7.45], [-0.0, 6.46, 9.87], [-6.93, 1.58, 9.99], [-6.92, 3.26, 12.26], [0.0, 4.9, 12.26], [-9.23, 6.53, 14.56], [-6.92, 1.63, 14.56], [-6.92, 3.26, 16.87], [-9.23, 4.9, 16.87], [0.0, 0.0, 19.18], [-6.92, 1.63, 19.18], [-6.92, 3.26, 21.49], [0.0, 4.9, 21.49], [0.0, 0.0, 23.79], [-6.92, 1.63, 23.79], [-6.87, 3.33, 26.07], [-9.15, 5.03, 26.16], [-0.06, 0.43, 28.38], [-6.64, 1.24, 28.04], [-3.93, 5.08, 51.84], [-6.24, 5.07, 51.84], [-3.92, 1.82, 49.91], [-3.17, 6.15, 49.91], [-3.93, 5.08, 47.97], [-6.25, 5.07, 47.97], [-3.93, 1.82, 46.04], [-3.17, 6.15, 46.04], [-3.93, 5.08, 44.09], [-6.25, 5.06, 44.09], [-3.93, 1.82, 42.15], [-3.17, 6.15, 42.15], [-3.93, 5.08, 40.2], [-6.25, 5.06, 40.2], [-3.93, 1.82, 38.26], [-3.17, 6.15, 38.26], [-3.93, 5.08, 36.32], [-6.25, 5.06, 36.32], [-3.94, 1.81, 34.39], [-3.17, 6.15, 34.37], [-3.98, 5.11, 32.45], [-6.32, 5.05, 32.39], [-3.73, 1.79, 30.59], [-3.28, 6.05, 30.43], [-3.41, 5.82, 53.04], [-6.77, 4.34, 53.04], [-7.0, 0.73, 51.84], [-0.09, 0.72, 51.84], [-7.0, 4.0, 49.91], [-6.25, 1.8, 49.91], [-7.0, 0.73, 47.97], [-0.09, 0.71, 47.97], [-7.0, 3.99, 46.04], [-6.25, 1.8, 46.04], [-7.0, 0.73, 44.09], [-0.09, 0.71, 44.09], [-7.0, 3.99, 42.15], [-6.25, 1.8, 42.15], [-7.0, 0.73, 40.2], [-0.09, 0.71, 40.2], [-7.0, 3.99, 38.26], [-6.25, 1.8, 38.26], [-7.0, 0.73, 36.32], [-0.09, 0.71, 36.32], [-7.0, 4.01, 34.37], [-6.26, 1.8, 34.33], [-6.96, 0.76, 32.31], [-0.09, 0.65, 32.39], [-7.0, 4.13, 30.31], [-6.08, 2.03, 30.43], [-6.49, 1.47, 53.04], [-0.61, 6.51, 53.04], [-0.85, 2.91, 51.84], [-3.17, 2.9, 51.84], [-0.85, 6.17, 49.91], [-0.09, 3.98, 49.91], [-0.85, 2.91, 47.97], [-3.17, 2.89, 47.97], [-0.85, 6.17, 46.04], [-0.09, 3.97, 46.04], [-0.85, 2.91, 44.09], [-3.17, 2.89, 44.09], [-0.85, 6.17, 42.15], [-0.09, 3.97, 42.15], [-0.85, 2.91, 40.2], [-3.17, 2.89, 40.2], [-0.85, 6.17, 38.26], [-0.09, 3.97, 38.26], [-0.85, 2.91, 36.32], [-3.17, 2.89, 36.32], [-0.83, 6.16, 34.36], [-0.08, 3.97, 34.4], [-0.82, 2.84, 32.5], [-3.13, 2.94, 32.52], [-0.97, 6.06, 30.51], [-0.14, 3.93, 30.56], [-0.33, 3.64, 53.04], [-3.69, 2.16, 53.04]], "largest_force_eV_per_A": 0.029}, "notes_on_the_results": {"warnings": ["Alone, the slab of Si has states deep in its gap, as a face that isn't fully reconstructed does. Its bare levels, the dipole and the work may therefore be far from a real surface's, and so may the line-up where the crystals hardly bond.", "The joined cell has rearranged, moving an atom of Cd in CdTe by 1.4 Å, and another search could end elsewhere."]}, "run_times": ["structure search with the learned potential PET-MAD and D3 (118 atoms): 338 s on 16 vCPUs (Intel Xeon).", "r²SCAN+rVV10 potentials and edges of a bulk crystal in our DFT code, 2 runs (2 atoms): 4 to 5 s each on 16 vCPUs (AMD EPYC, Intel Xeon).", "HSE06 band edges of a bulk crystal in our DFT code, 2 runs (2 atoms): 6 to 9 s each on 16 vCPUs (AMD EPYC, Intel Xeon).", "r²SCAN+rVV10 relaxation of a slab in our DFT code, 3 runs (40 to 118 atoms): 25 to 177 s each on 16 vCPUs (AMD EPYC).", "r²SCAN+rVV10 single point of a slab in our DFT code, 3 runs (40 to 118 atoms): 17 to 78 s each on 16 vCPUs (AMD EPYC)."]}